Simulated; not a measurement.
{"formula": "SrGa2(P2O7)2", "space_group": "P-1", "property": "Bader charges", "method": {"name": "r²SCAN, with Bader's analysis of the density", "program": "our DFT code", "known_error": "In our tests on over 100 crystals, our DFT code's and VASP's mean charges of an element differed by 0.01 e in the median, and by about 0.3 e at most, in perchlorates, where our DFT code's match a calculation with all the electrons."}, "notes": ["Sites are numbered by element in the order of the structure's list, and are given only where an element's atoms differ by 0.05 e or more.", "A Bader charge is not an oxidation state: in a salt it's usually smaller, and in an alloy it also counts how the atoms share the space.", "Our own script averages the atoms' charges, and gives any maximum of the density on a bond between two like atoms of a non-metal or metalloid to those atoms.", "The remaining notes are on the crystal's structure and ground state.", "The gap in r²SCAN is typically 20 to 30% too narrow, by our tests."], "values": {"mean_charges_e": {"Sr": 1.72, "Ga": 2.14, "P": 3.89, "O": -1.54}, "charges_of_unlike_sites_e": {"O1": -1.54, "O2": -1.54, "O3": -1.54, "O4": -1.6, "O5": -1.52, "O6": -1.51, "O7": -1.55}, "mean_basin_volumes_Å3": {"Sr": 17.9, "Ga": 6.7, "P": 2.7, "O": 14.7}}, "structure": {"cell": {"a": 4.741, "b": 7.08, "c": 7.732, "alpha": 90.03, "beta": 87.32, "gamma": 73.15}, "sites": [["Sr", "1a", 0, 0, 0], ["Ga", "1b", 0, 0, 0.5], ["Ga", "1e", 0.5, 0.5, 0], ["P", "2i", 0.0362, 0.3766, 0.2434], ["P", "2i", 0.384, 0.2342, 0.6961], ["O", "2i", 0.0961, 0.1836, 0.3372], ["O", "2i", 0.117, 0.6453, 0.9235], ["O", "2i", 0.1777, 0.103, 0.7008], ["O", "2i", 0.1912, 0.4525, 0.6455], ["O", "2i", 0.317, 0.4319, 0.2072], ["O", "2i", 0.3748, 0.8154, 0.4429], ["O", "2i", 0.4896, 0.2433, 0.8809]], "relaxed_in": "r²SCAN", "starting_structure": "a guess, made by putting other elements into another crystal's structure, and relaxing or resizing it with learned potentials"}, "ground_state": {"method": "r²SCAN", "program": "our DFT code", "energy_above_hull_meV_per_atom": 0, "magnetic_order": "none"}, "run_times": {"this_property": ["Our DFT code, r²SCAN single point with Bader charges (21 atoms, 162 k-points): 15 s on 16 vCPUs (AMD EPYC)."]}}